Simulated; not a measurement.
{"reaction": "MoOCl4 + SiH3OH → Mo(OSiH3)(OH)Cl4", "site": "SiH3OH stands for a lone silanol, in its smallest model. The surface is silica.", "what": "Addition across Mo=O. It breaks H–O, and makes Mo–O and H–O.", "about": "In area-selective deposition, unwanted growth often starts at a few sites or flaws of the surface that should stay bare. This is one first reaction at such a site, of a precursor, a fragment of one, an inhibitor, a co-reactant or a by-product. The second reactant is a small molecule that stands for one site of a surface, and its other groups only cap the bonds that would go on into the solid. It's free in the gas, so it lacks the solid's stiffness, crowding and neighbouring sites, and a cap that bends round and binds can set a value or a trend. Each molecule is taken as a monomer, though some dimerise, as many of Al's do. The entropies and rates are those of two free molecules, so they don't give a chance of sticking to a surface. The reaction was listed by rule, so the same pair may react faster in another way, and its molecules may never have been made. A complex may be held by a cap, and needn't be the lowest. Formulas show which atoms were joined at the start, and no multiple bonds.", "method": {"program": "PySCF 2.15.1, in Gaussian basis sets with density fitting. Elements beyond Kr have scalar-relativistic core potentials, and lighter ones no relativity.", "search": "The learned potential OrbMol-v2 searched each molecule's shapes, conformers and spins. It sought the path from random guesses with the bonds half made, and by drawing the free molecules together, and followed each saddle down on both sides. Isomers of one complex are taken to interconvert freely.", "structures": "The lowest few forms of each molecule and the lowest path's saddles were relaxed in ωB97X-D3(BJ), in def2-TZVP with def2-SVP on C and H. So were that path's intermediates, and the reactants' complex and the deepest one where the potential binds them by over 34 kJ/mol, in one whole spin. That functional also gave the harmonic vibrations (by finite differences), the dipoles, the Mayer bond orders and the Hirshfeld charges, whose free atoms are spherical, spin-restricted Hartree–Fock ones. A structure that is marked as repeated is ωB97X-V's instead, as are its vibrations.", "energies": "Single points on those structures in def2-TZVPD, with no counterpoise correction. ωB97M-V is the main method, and each molecule has the spin that is lowest in it. Open shells are unrestricted, and so is a singlet saddle, pair's complex or molecule with a partly filled d shell, where ωB97X-D3(BJ) finds that lower. Those states were tested for stability only in that functional, from which the others start. The d⁰ molecules of Cr, Ru and Os were tested too, unless a doubt says otherwise, but are taken as open shells only where all four functionals prefer that by 8 kJ/mol or more, since exact exchange favours it. Other singlet molecules are restricted and untested. r²SCAN has no exact exchange, and usually puts barriers too low. Spin–orbit coupling is left out, but for the levels of free O, OH and halogen atoms, which are from separate first-order PBE0 runs in our DFT code.", "CCSD(T)": "On restricted Hartree–Fock orbitals with a frozen core, in def2-TZVPP, plus MP2's change on going to def2-QZVPP. It isn't extrapolated to a complete basis. Transition metals' outer s and p shells, and the d shells of Ga to Br and In to I, are correlated in these valence bases with no counterpoise correction, which overbinds their saddles and complexes (by up to 26 kJ/mol, or 39%, in a few tests in MP2).", "thermal_terms": "Ideal gases at 1 bar, of rigid rotors with unscaled harmonic vibrations, each in one conformer. The entropy of modes under about 100 cm⁻¹ is damped by Grimme's formula. All the methods share these terms.", "rates": "Transition-state theory from the free reactants over each saddle, with Eckart's tunnelling. That is in series with their meeting, as hard spheres 5 Å across, and with the products' parting, by detailed balance with such a meeting (or for a single product, with its falling apart at kT/h). They're forward rates, in the limit of high pressure, with any complex in a steady state. An error of 10 kJ/mol changes one eightfold at 300 °C. The shared entropies' error can be tenfold too, and isn't in the spread."}, "known_errors": ["Against measurements on small molecules, ωB97M-V missed three of our five marks. Its reaction enthalpies are off by 7 kJ/mol on average (8%) in 27 cases with no transition metal, which passed, and by 20 (24%) in 14 with one, which missed. Its 16 rates of abstraction are off threefold on average, which passed. Its 12 other rates are off twentyfold, and their changes between like cases by 106%, which missed. The worst are its only two of transition metals: Ti(NMe2)4 with NH3 is ten million times too slow, for no known reason, and Fe(CO)4 with H2, which changes spin, 20,000 times too fast. Its 20 activation energies are off by 7 kJ/mol (42%), which missed. In that order CCSD(T), which lacks that Ti case, is off by 6%, 16%, elevenfold, eightfold and 21%. Four more cases have no calculated rate. Nearly all the rates are of silanes and germanes, and none is of Mo, W, Ru, Rh or Ir, nor of an exchange between centres, a silylation, an addition to an oxo or a transfer of O.", "In 47 random cases with a rate, most of them small, a separate search from other random starts gave one over ten times higher in 1 (2%), by 300,000 times, and over ten times lower in 2.", "DFT refines only the potential's lowest saddle for a stage, unless that fails. ", "No site's model was checked against a measurement on a surface. So a small difference between two sites may be chance."], "molecules": {"MoOCl4": {"spin": "singlet", "charges_e": ["Mo +0.82"], "dipole_D": 0.01, "symmetry_number": 4}, "SiH3OH": {"spin": "singlet", "reacting_bonds": ["H–O 0.96 Å, order 0.94"], "dipole_D": 1.35, "symmetry_number": 1}, "Mo(OSiH3)(OH)Cl4": {"spin": "singlet", "reacting_bonds": ["Mo–O 1.80 Å, order 1.16", "H–O 0.97 Å, order 0.92"], "charges_e": ["Mo +0.85"], "dipole_D": 1.5, "symmetry_number": 1}}, "the_parted_bond_in_the_product": "H–O 4.10 Å, order 0.00", "reaction_enthalpy_at_298_K_kJ_mol": {"ωB97M-V": 37.0, "PW6B95-D3(BJ)": 22.6, "PBE0-D3(BJ)": 23.1, "r²SCAN-D4": 8.4, "CCSD(T)": 44.8, "range": "36.4 kJ/mol, 134% of their mean size", "signs": "agree"}, "of_which_zero_point_kJ_mol": 5.9, "reaction_entropy_at_298_K_J_mol_K": -162.4, "ωB97M-V_reaction_free_energy_at_1_bar_kJ_mol": {"100 °C": 98.2, "200 °C": 115.1, "300 °C": 131.8, "400 °C": 148.4}, "paths": [{"whole_spin": "singlet", "tries": 192, "path": "The lowest found. A lower one may exist.", "stages": [{"repeated": "So it was repeated in ωB97X-V, which gave any structure and vibrations here.", "saddle_between": "the reactants' complex and the product, by descents in DFT", "imaginary_mode_cm-1": "1189i", "enthalpy_over_the_free_reactants_at_298_K_kJ_mol": {"ωB97M-V": 104.5, "PW6B95-D3(BJ)": 91.1, "PBE0-D3(BJ)": 87.4, "r²SCAN-D4": 71.0, "CCSD(T)": 104.5, "range": "33.5 kJ/mol, 37% of their mean size", "signs": "agree"}, "of_which_zero_point_kJ_mol": -4.1, "entropy_at_298_K_J_mol_K": -171.4, "parting": ["H–O 1.34 Å, order 0.28"], "forming": ["Mo–O 2.07 Å, order 0.63", "H–O 1.12 Å, order 0.60"], "charge_on_the_first_reactants_atoms_e": 0.04, "structure_Å": "Mo 0.00 0.00 0.00; Cl -0.02 2.02 1.08; Cl 1.89 -0.45 1.23; Cl 0.46 -1.95 -1.09; Cl 0.58 1.10 -1.87; O -1.75 -0.12 -0.18; O -0.84 -0.96 1.63; H -1.85 -0.64 0.80; Si -0.44 -1.57 3.13; H -1.73 -2.01 3.74; H 0.47 -2.73 2.98; H 0.18 -0.51 3.95"}]}], "rates": {"°C": [100, 200, 300, 400], "log10_rate_constant_cm3_per_molecule_and_s": {"ωB97M-V": [-29.6, -26.5, -24.5, -23.0], "PW6B95-D3(BJ)": [-27.7, -25.1, -23.3, -22.0], "PBE0-D3(BJ)": [-27.2, -24.7, -22.9, -21.7], "r²SCAN-D4": [-24.9, -22.9, -21.4, -20.4], "CCSD(T)": [-29.6, -26.6, -24.5, -23.0], "range": [4.7, 3.7, 3.1, 2.6]}, "ωB97M-V_log10_chance_per_collision": [-20.1, -17.1, -15.1, -13.7], "ωB97M-V_limited_at_300_°C_by": "a saddle", "ωB97M-V_tunnelling_factor_at_the_highest_saddle": [2.8, 1.8, 1.5, 1.3]}, "run_times": ["search over shapes, conformers and spins, with the learned potential OrbMol-v2, 3 runs (6 to 12 atoms): 14 to 69 s each on 4 vCPUs (AMD EPYC).", "ωB97X-D3(BJ) relaxations and vibrations, and single points in four functionals, in PySCF (6 atoms): 326 s on 8 vCPUs (AMD EPYC).", "ωB97X-D3(BJ) relaxations and vibrations, and single points in four functionals, in PySCF (6 atoms): 55 s on 4 vCPUs (AMD EPYC).", "ωB97X-D3(BJ) relaxations and vibrations, and single points in four functionals, in PySCF (12 atoms): 2,030 s on 16 vCPUs (AMD EPYC).", "search for a reaction's path, with the learned potential OrbMol-v2, 2 runs (12 atoms): 228 to 485 s each on 16 vCPUs (AMD EPYC).", "ωB97X-D3(BJ) saddle search and vibrations, and single points in four functionals, in PySCF (12 atoms): 1,165 s on 16 vCPUs (AMD EPYC).", "ωB97X-V saddle search and vibrations, and single points in four functionals, in PySCF (12 atoms): 2,462 s on 32 vCPUs (AMD EPYC).", "CCSD(T) in a triple-zeta basis, and MP2 in that and a quadruple-zeta one, in PySCF, 2 runs (12 atoms): 4,161 to 4,245 s each on 32 vCPUs (AMD EPYC, Intel Xeon).", "CCSD(T) in a triple-zeta basis, and MP2 in that and a quadruple-zeta one, in PySCF (6 atoms): 504 s on 8 vCPUs (AMD EPYC).", "CCSD(T) in a triple-zeta basis, and MP2 in that and a quadruple-zeta one, in PySCF (6 atoms): 28 s on 4 vCPUs (AMD EPYC)."]}